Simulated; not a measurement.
{"material": "R-3m YOF(0001) on P6₃/mmc BaAgSb(0001)", "family": "junctions of semiconductors and insulators", "design": {"substrate": "BaAgSb", "film": "YOF", "fit": 1}, "method": "One abrupt interface between two stoichiometric slabs in vacuum, at 0 K, with the film strained to the substrate. Each crystal was relaxed beforehand in r²SCAN+rVV10 in VASP. The learned potential PET-MAD ranked its faces and endings, and with D3 chose the arrangement, and but for a ferromagnet set the film's thinning and inner displacements and each slab's far face, which DFT holds as they are. r²SCAN+rVV10 in our DFT code (PAW, 480 eV, dipole correction) relaxed up to 6 Å on each side of the interface, and the same atoms of each slab alone, for up to three pairs of endings. The values are those of the pair with the highest work of separation less what its two cuts cost in the potential. Band edges are those of the unstrained bulk crystals in HSE06, plus any spin–orbit shift from r²SCAN in VASP, lined up by the atoms' potentials in each slab's middle, and followed to the interface along any field there.", "check_against_measurements": {"summary": "The valence offsets were compared with published measurements on 103 pairs, whatever face was measured, and the conduction offsets on 40, many of them derived from measured gaps. They were 0.91 and 0.93 eV off (root mean square). Half of the valence offsets were within 0.38 eV, but 19 missed by over 1 eV, and the worst by 3.9 eV. Sorted afterwards, those with a face that is said to be made neutral by a partly filled plane, or with a warning of a field, did no better than predicting no change, and those with a gap of over 6 eV were about 1.2 eV off. The work and the dipole are unchecked. About a fifth of the library was added after this comparison: most of its magnets, ordered alloys and semimetals, every crystal of over 24 atoms, and those with Pr, Nd or a noble gas.", "properties": {"valence offset": {"bar": "missed, with a mean error in a change of 0.92 eV, against a bar of 0.35 and 1.76 for predicting no change", "least_change_taken_as_resolved": "0.95 eV"}, "conduction offset": {"bar": "missed, with a mean error in a change of 0.70 eV, against a bar of 0.35 and 1.42 for predicting no change", "least_change_taken_as_resolved": "0.95 eV"}}}, "known_limit": "Our DFT code often warns that a k-mesh, which is shifted off Γ, lacks the crystal's symmetry. For 107 bulk crystals with that warning, the HSE06 gaps were within 0.1 eV of VASP's. Its effect on the slabs is untested.", "warnings": ["BaAgSb's bare levels, and so the dipole, are those of its partly filled plane, and may be far from a real surface's.", "Nothing tests whether the two crystals would react, or whether this interface could be grown. Other faces, endings or oxygen contents can give very different values."], "caution": "Some of these results are doubtful; see the notes after them.", "substrate": {"formula": "BaAgSb", "space_group": "P6_3/mmc", "lattice_lengths_A": [4.844, 4.844, 9.208], "face": "(0001)", "cells_in_the_ending": 2, "outer_planes_before_relaxing": "Ba, Ag₂Sb₂ at 2.3 Å", "hse06_gap_eV": 0.35, "spin_orbit_coupling_included": true, "bare_ionisation_energy_eV": 1.1, "bare_electron_affinity_eV": 0.75}, "film": {"formula": "YOF", "space_group": "R-3m", "lattice_lengths_A": [3.786, 3.786, 18.832], "face": "(0001)", "cells_in_the_ending": 1, "outer_planes_before_relaxing": "F, Y at 1.0 Å, O at 1.6 Å", "hse06_gap_eV": 6.66, "spin_orbit_coupling_included": true, "bare_ionisation_energy_eV": 7.68, "bare_electron_affinity_eV": 1.03}, "fit": "7 cells of YOF(0001) on 4 of BaAgSb(0001), with [1-540] along [11-20], in 81.3 Å² and 186 atoms; the film is strained by −3.3% and −3.3% in the plane and +3.5% along its normal", "values": {"valence_offset_eV": -6.43, "conduction_offset_eV": -0.13, "work_of_separation_J_per_m2": 0.27, "shortest_distance_across_A": 2.86, "interface_dipole_eV": 0.15, "alignment": "between types I and II, as the two conduction edges are nearly level"}, "standard_errors": {"valence_offset_eV": 0.2, "conduction_offset_eV": 0.2}, "definitions": {"valence_offset_eV": "The film's valence edge less the substrate's.", "conduction_offset_eV": "The film's conduction edge less the substrate's.", "work_of_separation_J_per_m2": "The energy to part the interface into two relaxed slabs, with the film still strained.", "shortest_distance_across_A": "The shortest distance between an atom of the substrate and one of the film.", "interface_dipole_eV": "How far joining raises the film's levels against the substrate's, from where a common vacuum level puts them.", "standard_errors": "Rough allowances for tied endings, a field in a slab or charge in r²SCAN's bands. They aren't statistical, and leave out the method's own error."}, "search": ["the learned potential PET-MAD, with D3's dispersion, relaxed 32 placings, and has a work of separation of 0.69 J/m² for this one", "BaAgSb(0001) is made neutral by a partly filled outer plane, and ends, before relaxing and in 2 cells of its face, in Ba, Ag₂Sb₂ at 2.3 Å", "YOF ends, before relaxing and in one cell of its face, in F, Y at 1.0 Å, O at 1.6 Å"], "other_endings": [], "bonding": "shortest distance across 2.86 Å (F–Ba, the film's atom first); contacts within 1.17 times their covalent radii and 0.7 Å of both atoms' shortest: F–Ba 3.7 per nm² at 2.86–3.05 Å", "structure": {"cell_A": [[-9.688, 0.0, 0.0], [4.844, -8.39, 0.0], [0.0, 0.0, 56.0]], "symbols": "Ba Ag Sb Ag Sb Ba Ba Ag Sb Ag Sb Ba Ba Ag Sb Ag Sb Ba Ba Ag Sb Ag Sb Ba Ba Ag Sb Ag Sb Ba Ba Ag Sb Ag Sb Ba Ba Ag Sb Ag Sb Ba Ba Ag Sb Ag Sb Ba Ba Ag Sb Ag Sb Ba Ba Ag Sb Ag Sb Ba F Y O O Y F F Y O O Y F F Y O O Y F F Y O O Y F F Y O O Y F F Y O O Y F F Y O O Y F F Y O O Y F F Y O O Y F F Y O O Y F F Y O O Y F F Y O O Y F F Y O O Y F F Y O O Y F F Y O O Y F F Y O O Y F F Y O O Y F F Y O O Y F F Y O O Y F F Y O O Y F F Y O O Y F", "substrate_atoms": 60, "positions_from_the_learned_potential_A": [[2.3, -4.26, 6.5], [-0.05, -2.82, 8.57], [-2.41, -1.39, 8.53], [-2.36, -6.95, 8.33], [-4.84, -5.59, 8.29], [-7.24, -4.18, 10.75], [-2.45, -4.21, 10.69], [-2.42, -1.4, 13.03], [-0.0, -2.8, 13.03], [-4.84, -5.59, 13.03], [-2.42, -6.99, 13.03], [2.42, -4.2, 15.34], [-2.42, -4.2, 15.34], [-0.0, -2.8, 17.64], [-2.42, -1.4, 17.64], [-2.42, -6.99, 17.64], [-4.84, -5.59, 17.64], [2.42, -4.2, 19.94], [-2.42, -4.2, 19.94], [-2.42, -1.4, 22.24], [-0.0, -2.8, 22.24], [-4.84, -5.59, 22.24], [-2.42, -6.99, 22.24], [2.4, -4.22, 24.64], [-2.39, -4.18, 24.58], [0.07, -2.76, 26.94], [-2.43, -1.39, 26.89], [-2.45, -7.0, 26.78], [-4.83, -5.58, 26.77], [-2.41, -4.16, 28.92], [-0.12, -0.07, 6.5], [2.38, -7.02, 8.57], [0.01, -5.59, 8.53], [-4.78, -2.76, 8.33], [-7.26, -1.4, 8.29], [-4.82, -8.38, 10.75], [-4.87, -0.01, 10.69], [-0.0, -5.59, 13.03], [2.42, -6.99, 13.03], [-7.27, -1.4, 13.03], [-4.84, -2.8, 13.03], [0.0, 0.0, 15.34], [-4.84, 0.0, 15.34], [2.42, -6.99, 17.64], [-0.0, -5.59, 17.64], [-4.84, -2.8, 17.64], [-7.27, -1.4, 17.64], [0.0, 0.0, 19.94], [-4.84, 0.0, 19.94], [-0.0, -5.59, 22.24], [2.42, -6.99, 22.24], [-7.27, -1.4, 22.24], [-4.84, -2.8, 22.24], [-0.03, -0.01, 24.64], [0.03, -8.38, 24.58], [2.47, -6.97, 26.97], [0.01, -5.61, 26.92], [-4.87, -2.82, 26.79], [-7.25, -1.38, 26.72], [-4.98, -0.08, 28.99], [-1.2, -1.34, 49.5], [-3.27, -0.95, 48.37], [-2.58, -2.94, 47.75], [-3.27, -0.95, 46.06], [-5.35, -0.55, 45.45], [-1.2, -1.35, 44.34], [2.96, -7.74, 42.98], [-1.2, -1.35, 41.87], [-3.27, -0.95, 41.27], [-1.2, -1.35, 39.55], [-3.27, -0.95, 38.94], [-2.58, -2.95, 37.84], [-3.27, -0.95, 36.43], [-5.36, -0.54, 35.4], [-1.18, -1.35, 34.74], [2.95, -7.77, 33.03], [-1.18, -1.35, 32.46], [-3.42, -0.92, 31.14], [-7.43, -0.15, 49.5], [-4.66, -8.14, 48.37], [0.88, -1.75, 47.75], [-4.66, -8.14, 46.06], [2.95, -7.74, 45.45], [-7.43, -0.15, 44.34], [-3.27, -6.54, 42.98], [-7.43, -0.15, 41.87], [-4.66, -8.14, 41.27], [-7.42, -0.15, 39.55], [-4.66, -8.14, 38.94], [0.88, -1.75, 37.84], [-4.66, -8.14, 36.44], [2.96, -7.75, 35.4], [-7.45, -0.16, 34.74], [-3.27, -6.54, 33.02], [-7.44, -0.16, 32.48], [-4.66, -8.15, 31.3], [-5.35, -6.14, 49.5], [2.26, -5.74, 48.37], [2.96, -7.74, 47.75], [2.26, -5.74, 46.06], [0.19, -5.34, 45.45], [-5.35, -6.14, 44.34], [-6.04, -4.14, 42.98], [-5.35, -6.14, 41.87], [2.26, -5.74, 41.27], [-5.35, -6.14, 39.55], [2.26, -5.74, 38.94], [2.95, -7.74, 37.84], [2.27, -5.74, 36.44], [0.2, -5.33, 35.42], [-5.35, -6.15, 34.72], [-6.02, -4.15, 32.98], [-5.36, -6.17, 32.45], [2.25, -5.78, 31.29], [0.88, -7.34, 49.5], [-1.2, -6.94, 48.37], [-5.35, -0.55, 47.75], [-1.2, -6.94, 46.06], [-3.27, -6.54, 45.45], [0.88, -7.34, 44.34], [0.19, -5.34, 42.98], [0.88, -7.34, 41.87], [-1.2, -6.94, 41.27], [0.88, -7.34, 39.55], [-1.2, -6.94, 38.94], [-5.35, -0.55, 37.84], [-1.21, -6.94, 36.43], [-3.28, -6.55, 35.4], [0.88, -7.32, 34.77], [0.18, -5.32, 33.03], [0.89, -7.31, 32.54], [-1.15, -7.01, 31.13], [-1.89, -4.94, 49.5], [-3.96, -4.54, 48.37], [-3.27, -6.54, 47.75], [-3.96, -4.54, 46.06], [-6.04, -4.14, 45.45], [-1.89, -4.94, 44.34], [-2.58, -2.95, 42.98], [-1.89, -4.94, 41.87], [-3.97, -4.54, 41.27], [-1.89, -4.94, 39.55], [-3.97, -4.54, 38.94], [-3.27, -6.54, 37.84], [-3.97, -4.55, 36.43], [-6.04, -4.15, 35.39], [-1.89, -4.94, 34.78], [-2.59, -2.92, 33.04], [-1.9, -4.93, 32.56], [-3.85, -4.51, 31.17], [-4.66, -2.54, 49.5], [-6.73, -2.15, 48.37], [-6.04, -4.14, 47.75], [-6.73, -2.15, 46.06], [0.88, -1.75, 45.45], [-4.66, -2.55, 44.34], [-5.35, -0.55, 42.98], [-4.66, -2.55, 41.87], [-6.73, -2.15, 41.27], [-4.66, -2.55, 39.55], [-6.73, -2.15, 38.94], [-6.04, -4.14, 37.84], [-6.74, -2.15, 36.43], [0.88, -1.76, 35.39], [-4.67, -2.54, 34.76], [-5.36, -0.52, 33.06], [-4.67, -2.52, 32.51], [-6.64, -2.06, 31.22], [1.57, -3.74, 49.5], [-0.5, -3.34, 48.37], [0.19, -5.34, 47.75], [-0.5, -3.34, 46.06], [-2.58, -2.94, 45.45], [1.57, -3.74, 44.34], [0.88, -1.75, 42.98], [1.57, -3.74, 41.87], [-0.51, -3.34, 41.27], [1.57, -3.74, 39.55], [-0.51, -3.35, 38.94], [0.19, -5.34, 37.84], [-0.5, -3.34, 36.44], [-2.59, -2.93, 35.41], [1.59, -3.76, 34.72], [0.87, -1.8, 32.98], [1.6, -3.78, 32.42], [-0.7, -3.41, 31.13]], "relaxed_positions_A": [[2.3, -4.26, 6.5], [-0.05, -2.82, 8.57], [-2.41, -1.39, 8.53], [-2.36, -6.95, 8.33], [-4.84, -5.59, 8.29], [-7.24, -4.18, 10.75], [-2.45, -4.21, 10.69], [-2.42, -1.4, 13.03], [0.0, -2.8, 13.03], [-4.84, -5.59, 13.03], [-2.42, -6.99, 13.03], [2.42, -4.2, 15.34], [-2.42, -4.2, 15.34], [0.0, -2.8, 17.64], [-2.42, -1.4, 17.64], [-2.42, -6.99, 17.64], [-4.84, -5.59, 17.64], [2.42, -4.2, 19.94], [-2.42, -4.2, 19.94], [-2.42, -1.4, 22.24], [0.0, -2.8, 22.24], [-4.84, -5.59, 22.24], [-2.42, -6.99, 22.24], [2.41, -4.21, 24.61], [-2.4, -4.19, 24.54], [0.07, -2.77, 26.97], [-2.38, -1.39, 27.0], [-2.45, -7.01, 26.78], [-4.84, -5.61, 26.84], [-2.48, -4.22, 28.76], [-0.12, -0.07, 6.5], [2.38, -7.02, 8.57], [0.01, -5.59, 8.53], [-4.78, -2.76, 8.33], [-7.26, -1.4, 8.29], [-4.82, -8.38, 10.75], [-4.87, -0.01, 10.69], [0.0, -5.59, 13.03], [2.42, -6.99, 13.03], [-7.27, -1.4, 13.03], [-4.84, -2.8, 13.03], [0.0, 0.0, 15.34], [-4.84, 0.0, 15.34], [2.42, -6.99, 17.64], [0.0, -5.59, 17.64], [-4.84, -2.8, 17.64], [-7.27, -1.4, 17.64], [0.0, 0.0, 19.94], [-4.84, 0.0, 19.94], [0.0, -5.59, 22.24], [2.42, -6.99, 22.24], [-7.27, -1.4, 22.24], [-4.84, -2.8, 22.24], [-0.01, -0.01, 24.61], [0.02, -8.38, 24.53], [2.48, -6.97, 27.01], [0.05, -5.59, 27.01], [-4.87, -2.82, 26.78], [-7.25, -1.4, 26.8], [-4.94, -0.06, 28.79], [-1.2, -1.34, 49.46], [-3.28, -0.95, 48.33], [-2.59, -2.94, 47.71], [-3.28, -0.95, 46.01], [-5.36, -0.55, 45.4], [-1.2, -1.35, 44.29], [2.95, -7.74, 42.93], [-1.2, -1.35, 41.83], [-3.28, -0.95, 41.23], [-1.2, -1.35, 39.5], [-3.28, -0.95, 38.9], [-2.59, -2.94, 37.8], [-3.28, -0.95, 36.42], [-5.37, -0.54, 35.33], [-1.19, -1.35, 34.71], [2.95, -7.76, 33.02], [-1.2, -1.35, 32.36], [-3.38, -0.92, 31.24], [-7.43, -0.15, 49.46], [-4.66, -8.14, 48.33], [0.87, -1.75, 47.71], [-4.66, -8.14, 46.01], [2.95, -7.74, 45.4], [-7.43, -0.15, 44.29], [-3.28, -6.54, 42.93], [-7.43, -0.15, 41.83], [-4.66, -8.14, 41.23], [-7.43, -0.15, 39.5], [-4.66, -8.14, 38.9], [0.87, -1.75, 37.8], [-4.66, -8.14, 36.42], [2.96, -7.75, 35.32], [-7.45, -0.15, 34.71], [-3.27, -6.53, 33.01], [-7.45, -0.16, 32.4], [-4.66, -8.14, 31.32], [-5.36, -6.14, 49.46], [2.26, -5.74, 48.33], [2.95, -7.74, 47.71], [2.26, -5.74, 46.01], [0.18, -5.34, 45.4], [-5.35, -6.14, 44.29], [-6.05, -4.14, 42.93], [-5.35, -6.14, 41.83], [2.26, -5.74, 41.23], [-5.35, -6.14, 39.5], [2.26, -5.74, 38.9], [2.95, -7.74, 37.8], [2.27, -5.74, 36.43], [0.19, -5.33, 35.34], [-5.36, -6.15, 34.69], [-6.04, -4.15, 32.99], [-5.36, -6.16, 32.35], [2.24, -5.77, 31.33], [0.87, -7.34, 49.46], [-1.2, -6.94, 48.33], [-5.35, -0.55, 47.71], [-1.2, -6.94, 46.01], [-3.28, -6.54, 45.4], [0.87, -7.34, 44.29], [0.18, -5.34, 42.93], [0.87, -7.34, 41.83], [-1.2, -6.94, 41.23], [0.87, -7.34, 39.5], [-1.2, -6.94, 38.9], [-5.35, -0.55, 37.8], [-1.21, -6.94, 36.42], [-3.29, -6.54, 35.32], [0.88, -7.33, 34.74], [0.18, -5.33, 33.04], [0.88, -7.32, 32.46], [-1.17, -6.98, 31.24], [-1.9, -4.94, 49.46], [-3.97, -4.54, 48.33], [-3.28, -6.54, 47.71], [-3.97, -4.54, 46.01], [-6.05, -4.14, 45.4], [-1.89, -4.94, 44.29], [-2.59, -2.94, 42.93], [-1.89, -4.94, 41.83], [-3.97, -4.54, 41.23], [-1.89, -4.94, 39.5], [-3.97, -4.54, 38.9], [-3.28, -6.54, 37.8], [-3.98, -4.55, 36.42], [-6.05, -4.15, 35.31], [-1.89, -4.94, 34.74], [-2.59, -2.92, 33.03], [-1.89, -4.94, 32.48], [-3.88, -4.51, 31.24], [-4.66, -2.54, 49.46], [-6.74, -2.14, 48.33], [-6.05, -4.14, 47.71], [-6.74, -2.15, 46.01], [0.87, -1.75, 45.4], [-4.66, -2.55, 44.29], [-5.35, -0.55, 42.93], [-4.66, -2.55, 41.83], [-6.74, -2.15, 41.23], [-4.66, -2.55, 39.5], [-6.74, -2.15, 38.9], [-6.05, -4.14, 37.8], [-6.74, -2.15, 36.42], [0.87, -1.76, 35.31], [-4.67, -2.54, 34.72], [-5.36, -0.53, 33.05], [-4.67, -2.53, 32.44], [-6.68, -2.09, 31.29], [1.56, -3.74, 49.46], [-0.51, -3.34, 48.33], [0.18, -5.34, 47.71], [-0.51, -3.34, 46.01], [-2.59, -2.94, 45.4], [1.57, -3.74, 44.29], [0.87, -1.75, 42.93], [1.57, -3.74, 41.83], [-0.51, -3.34, 41.23], [1.57, -3.74, 39.5], [-0.51, -3.34, 38.9], [0.18, -5.34, 37.8], [-0.5, -3.34, 36.43], [-2.59, -2.93, 35.33], [1.58, -3.75, 34.69], [0.86, -1.78, 32.98], [1.58, -3.76, 32.34], [-0.6, -3.39, 31.24]], "largest_force_eV_per_A": 0.052}, "notes_on_the_results": {"warnings": ["In the slab of YOF, the elements' potentials have shifted from the bulk's by amounts that differ by 0.34 eV, and their mean places its edges.", "In r²SCAN's narrower gaps the two crystals' bands overlap, so charge that passes between them may make the offsets too small."]}, "run_times": ["structure search with the learned potential PET-MAD and D3 (186 atoms): 268 s on 16 vCPUs (AMD EPYC).", "r²SCAN+rVV10 potentials and edges of a bulk crystal in our DFT code, 2 runs (6 atoms): 6 to 11 s each on 16 vCPUs (AMD EPYC).", "HSE06 band edges of a bulk crystal in our DFT code, 2 runs (6 atoms): 9 to 11 s each on 16 vCPUs (AMD EPYC).", "r²SCAN+rVV10 relaxation of a slab in our DFT code, 3 runs (60 to 186 atoms): 56 to 369 s each on 16 vCPUs (AMD EPYC).", "r²SCAN+rVV10 single point of a slab in our DFT code (186 atoms): 268 s on 60 vCPUs (AMD EPYC).", "r²SCAN+rVV10 single point of a slab in our DFT code (60 atoms): 599 s on 16 vCPUs (AMD EPYC).", "r²SCAN+rVV10 single point of a slab in our DFT code (126 atoms): 169 s on 16 vCPUs (AMD EPYC)."]}